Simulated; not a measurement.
{"series": "Pairs of an interstitial H with a defect on a site of Y in bixbyite Y2O3, at the charge +2", "what_changes": "the partner", "about": "These values are gathered from the members' own records, and the series may have further members that aren't given here. A pair of members is compared in the methods that have both. The methods disagree on it if two put it in opposite orders, each by more than any stated margin, and it's otherwise too close to tell if one is within that margin. Signs are counted likewise. A percentage is null where the mean size is within the margin. Agreement between methods doesn't show that they're right.", "quantities": [{"quantity": "the relaxation volume with the Fermi level tied to the conduction band's edge, in Å³", "methods_and_checks": ["Plane-wave PAW DFT, from supercells' stresses, with each method on its own lattice. Against measurements, and as a share of their mean size, HSE06 missed the volumes of 12 dopants in Si, Ge, GaAs and diamond by 20% on average, the pressure shifts of 16 levels in Si, Ge, GaAs and InP by 19%, and the traceless dipoles of 6 defects in Si and diamond by 26%, with every clear sign right. Most of those levels' shifts are largely the band's own. No other host was checked, and so no oxide or nitride."], "members": [{"member": "Al on a site of Y", "HSE06": 4.7, "DD-r²SCAN": 4.2, "r²SCAN": 3.2}, {"member": "Ge on a site of Y", "HSE06": 2.9, "DD-r²SCAN": 2.1, "r²SCAN": 1.9}, {"member": "Hf on a site of Y", "note": "In the search this pair lay above its separated parts at every Fermi level, so it isn't bound, and would last only while they can't move.", "HSE06": 6.2, "DD-r²SCAN": 5.8, "r²SCAN": 5.3}, {"member": "Si on a site of Y", "HSE06": 0.6, "DD-r²SCAN": -0.2, "r²SCAN": -0.5}], "agreement": {"margin": 0.7, "all methods": {"on_each_member's_sign": {"agree": 3, "disagree": 0, "too_close_to_tell": 1}, "on_each_pair's_order": {"agree": 6, "disagree": 0}}, "DD-r²SCAN against HSE06": {"on_each_member's_sign": {"agree": 3, "disagree": 0, "too_close_to_tell": 1}, "on_each_pair's_order": {"agree": 6, "disagree": 0}, "mean_difference": -0.625, "mean_absolute_difference_as_percent_of_the_mean_size": 17.4, "mean_absolute_difference_in_changes_between_members_as_percent_of_their_mean_size": 8.1}, "r²SCAN against HSE06": {"on_each_member's_sign": {"agree": 3, "disagree": 0, "too_close_to_tell": 1}, "on_each_pair's_order": {"agree": 6, "disagree": 0}, "mean_difference": -1.12, "mean_absolute_difference_as_percent_of_the_mean_size": 31.2, "mean_absolute_difference_in_changes_between_members_as_percent_of_their_mean_size": 10.2}}}]}